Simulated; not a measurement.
{"property": "nucleation of a metal on a surface: a small cluster, flat against heaped", "metal": "Nb", "atoms": 5, "substrate": "bare TiN(111), ending in Ti", "series": ["Nb clusters on bare TiN(111), ending in Ti, by the number of atoms", "Clusters of 5 atoms on bare TiN(111), ending in Ti, by the metal", "Clusters of 5 Nb atoms, by the substrate"], "slab": "The slab was cut from the bulk crystal, with 7 atomic layers, of which 4 are Ti. The lowest 3 are held at the bulk's places. A held layer of O covers its back. Its cell has 96 atoms. This slab's lowest state is magnetic in r²SCAN+rVV10, and more weakly so in RPBE, which wasn't checked against a measurement.", "method": "Plane-wave PAW DFT, with a dipole correction, a 3×3 k-mesh and 0.15 eV of Gaussian smearing, from which the energies are extrapolated to none. PBEsol (cutoff 510 eV) chose the structures. r²SCAN+rVV10 (570 eV) and RPBE (510 eV) relaxed those again wherever they give a value, with no wider search. All are on r²SCAN+rVV10's lattice. In the DFT code each final energy had a search for lower electronic states with collinear spins, which doesn't try every magnetic order. There is no spin–orbit, zero-point or thermal term, and no vibrations were calculated. The free atom is in each method's lowest state, which needn't be the real atom's.", "search": "The learned potentials PET-MAD-S v1.6.0 and PET-OMat-S v1.0.0 (with D3) and a third one relaxed 470 random, grown and altered starts, and any that split or came within 4.3 Å of its periodic image was dropped. PBEsol at 450 eV on a 2×2 k-mesh shifted off Γ began to relax 17 of their low structures, and went on with 8, of which 4 had the full settings. A potential also chose some of the relaxations' steps, but every structure here ends on DFT's own forces (at most 0.06 eV/Å, or 0.08 in the other relaxed methods).", "definitions": "A cluster is heaped if an atom sits on top of others, or stands over 1.2 Å above one and clearly further from the slab, so an upright one counts. Any other is called flat, and can be tilted, puckered or even three-dimensional. Either may be a saddle. One under which a bond of the slab has parted counts apart, as reacted. Reactions, alloying and defects weren't searched for. But for their difference, the energies are of the lower of flat and heaped, and a positive binding is a gain.", "known_errors": "This method missed our own marks against measurements. In r²SCAN+rVV10, dimers' binding on metals had a median error of 47% (0.09 eV; always guessing the measured median gives 34%), too strong in 6 of 14, with the right sign in 10 of 11 changes over 0.1 eV. Lone atoms' binding, nearly all on metals, had a median error of 26% (0.53 eV; always guessing the measured median gives 15%), too strong in 21 of 26, with the right sign in 48 of 62 changes over 0.1 eV. Whether the flat cluster of six is the lower gave the observed wetting in 50 of 59 pairs, and wrongly said 'wets' in 9 and 'does not wet' in 0, while guessing that metals alone are wetted gets 50. No nitride, silica or passivated face was among these. A search of twice the effort from another seed, on 25 random pairs of this sort, ended over 0.1 eV lower for 8 of 129 structures and as much higher for 1 (by at most 1.2 eV, or 11% of that one's binding against free atoms). It found 6 forms that the first hadn't, and missed 3. With a denser mesh (and a metal one layer thicker) or a wider sheet, the binding per atom of 12 clusters of four against free atoms moved by at most 0.09 eV (2%). Heaped less flat moved by at most 0.11 eV (10% of its mean size), but for one case whose new search missed the lowest heap, by 2.0 eV.", "doubts": ["Some of these results are doubtful; see the notes after them."], "energies_eV": {"heaped less flat, for the whole cluster (positive if flat is lower)": {"PBEsol": 1.01, "r²SCAN+rVV10": 1.02, "RPBE": 0.86}, "binding per atom, against lone adatoms": {"PBEsol": 1.04, "r²SCAN+rVV10": 0.61, "RPBE": 0.77}, "binding of the last atom, against a lone adatom": {"PBEsol": 1.16, "r²SCAN+rVV10": 0.77, "RPBE": 0.84}, "energy per atom over the bulk metal": {"PBEsol": 0.75, "r²SCAN+rVV10": 0.75, "RPBE": 0.61}, "binding per atom, against free atoms": {"PBEsol": 6.96, "r²SCAN+rVV10": 6.01, "RPBE": 5.78}, "binding against two clusters, of 3 and 2 atoms": {"PBEsol": 1.06, "r²SCAN+rVV10": 0.99, "RPBE": 0.83}}, "agreement_on_the_sign": {"heaped less flat, for the whole cluster (positive if flat is lower)": "all 3 methods agree", "binding per atom, against lone adatoms": "all 3 methods agree"}, "structures_in_PBEsol": {"surface_cell_ang": [[10.35, 0.0], [-5.17, 8.96]], "flat": {"shape": "planar", "raised_atoms": 0, "distances_between_neighbours_ang": [2.43, 2.43, 2.5, 2.51, 2.7, 2.92, 2.92], "each_atom's_nearest_in_the_slab_ang": ["Ti 2.81, Ti 2.87, Ti 2.95", "Ti 2.80, Ti 2.87, Ti 2.96", "Ti 2.90, Ti 2.94, Ti 2.94", "Ti 2.61, Ti 2.70", "Ti 2.61, Ti 2.71"], "heights_over_the_clean_slab's_highest_atom_but_H_ang": [2.33, 2.34, 2.4, 2.18, 2.18], "largest_move_of_a_slab_atom_but_H_ang": 0.07, "bader_charge_e": -1.86, "atoms'_Hirshfeld_moments_muB": [0.0, 0.0, 0.0, 0.0, 0.0], "moment_of_the_cell_muB": 0.0, "work_function_eV": 3.4, "binding_within_the_cluster_lifted_off_and_frozen_eV": 18.79, "binding_of_that_frozen_cluster_to_the_slab_eV": 15.98, "distance_to_its_periodic_image_ang": 6.0, "atoms_from_its_middle_ang": ["Nb -1.38 -1.35 0.05", "Nb -1.38 1.35 0.05", "Nb 1.21 0.00 0.11", "Nb 0.77 2.46 -0.10", "Nb 0.78 -2.46 -0.11"], "nearest_slab_atoms_ang": ["Ti -0.55 2.95 -2.29", "Ti -0.55 -2.93 -2.30", "Ti 2.02 1.48 -2.29", "Ti 2.02 -1.47 -2.30", "Ti -0.48 0.01 -2.24", "Ti -3.06 -1.46 -2.27", "Ti -3.06 1.48 -2.28", "Ti 2.03 -4.48 -2.24", "Ti 2.03 4.50 -2.24"]}, "heaped": {"shape": "three-dimensional", "raised_atoms": 1, "distances_between_neighbours_ang": [2.42, 2.42, 2.43, 2.65, 2.65, 2.96, 2.96, 3.17, 3.24], "each_atom's_nearest_in_the_slab_ang": ["Ti 2.67, Ti 2.81, Ti 2.83", "Ti 4.10", "Ti 2.66, Ti 2.82, Ti 2.83", "Ti 2.69, Ti 2.84, Ti 2.85", "Ti 2.73, Ti 2.74, Ti 2.98"], "heights_over_the_clean_slab's_highest_atom_but_H_ang": [2.17, 3.85, 2.16, 2.24, 2.26], "largest_move_of_a_slab_atom_but_H_ang": 0.11, "bader_charge_e": -1.45, "atoms'_Hirshfeld_moments_muB": [0.0, 0.0, 0.0, 0.0, 0.0], "moment_of_the_cell_muB": 0.0, "work_function_eV": 3.69, "binding_within_the_cluster_lifted_off_and_frozen_eV": 19.27, "binding_of_that_frozen_cluster_to_the_slab_eV": 14.5, "distance_to_its_periodic_image_ang": 5.8, "atoms_from_its_middle_ang": ["Nb 0.20 1.62 -0.37", "Nb -0.43 0.00 1.31", "Nb 0.20 -1.62 -0.38", "Nb 2.30 0.00 -0.29", "Nb -2.27 0.00 -0.27"], "nearest_slab_atoms_ang": ["Ti 0.87 -2.94 -2.59", "Ti 0.87 2.96 -2.59", "Ti 0.88 0.01 -2.58", "Ti -1.65 -1.45 -2.50", "Ti -1.65 1.47 -2.50", "Ti 3.41 -1.43 -2.48", "Ti 3.41 1.45 -2.48", "Ti -4.25 0.01 -2.50"]}}, "lone_adatom": {"binding_against_the_free_atom_eV": {"PBEsol": 5.91, "r²SCAN+rVV10": 5.4, "RPBE": 5.01}, "in_PBEsol": {"each_atom's_nearest_in_the_slab_ang": ["Ti 2.60, Ti 2.61, Ti 2.62"], "heights_over_the_clean_slab's_highest_atom_but_H_ang": [2.0], "largest_move_of_a_slab_atom_but_H_ang": 0.07, "bader_charge_e": -0.49, "atoms'_Hirshfeld_moments_muB": [1.7], "moment_of_the_cell_muB": -2.1, "work_function_eV": 4.08}}, "free_atom's_unpaired_electrons": {"PBEsol": 5.0, "r²SCAN+rVV10": 5.0, "RPBE": 5.0}, "bulk_metal_cohesive_energy_eV": {"PBEsol": 7.7, "r²SCAN+rVV10": 6.76, "RPBE": 6.39}, "clean_slab_in_PBEsol": {"work_function_eV": 4.6}, "other_runs": "Those of the lone adatom, the clean slab and the other references are in this pair's record of two atoms, and each smaller cluster's in its own.", "notes_on_the_results": {"doubts": ["Under the lone adatom, the slab's own moment changed by -3 μB in PBEsol.", "Under the flat cluster of 4, the slab's own moment changed by -7 μB in PBEsol.", "Under the heaped cluster of 4, the slab's own moment changed by -7 μB in PBEsol.", "Under the flat cluster, the slab's own moment changed by -7 μB in PBEsol.", "Under the heaped cluster, the slab's own moment changed by -7 μB in PBEsol.", "The program questioned the state or energy of the lone adatom in r²SCAN+rVV10 (unconfirmed_state), the lone adatom in RPBE (unconfirmed_state), the heaped cluster in r²SCAN+rVV10 (unconfirmed_state) and the free atom in PBEsol (fractionally_occupied_shell).", "The clean slab is magnetic in PBEsol, r²SCAN+rVV10 and RPBE, which may be an artefact, and the energies there include whatever of that magnetism the metal quenches."]}, "run_times": ["relaxations with a learned potential, and not DFT, 5 runs (101 atoms): 1 to 23 s each on one shared H100.", "search for a cluster's structures on the learned potential PET-MAD-S v1.6.0 (101 atoms): 427 s on 8 vCPUs (Intel Xeon).", "search for a cluster's structures on the learned potential PET-OMat-S v1.0.0 (101 atoms): 449 s on 8 vCPUs (Intel Xeon).", "PBEsol points of a first look at a cluster, in the DFT code, 8 runs (101 atoms): 104 to 228 s each on 16 vCPUs (AMD EPYC, AMD EPYC 9755, Intel Xeon, Intel Xeon 6975P-C).", "PBEsol points of a first look at a cluster (first steps chosen on PET-MAD-S v1.6.0, corrected to them), in the DFT code, 5 runs (101 atoms): 108 to 187 s each on 16 vCPUs (AMD EPYC, Intel Xeon).", "PBEsol points of a first look at a cluster (first steps chosen on PET-OMat-S v1.0.0, corrected to them), in the DFT code, 4 runs (101 atoms): 106 to 309 s each on 16 vCPUs (AMD EPYC, Intel Xeon).", "PBEsol points that relax a cluster (first steps chosen on PET-OMat-S v1.0.0, corrected to them), in the DFT code, 3 runs (101 atoms): 395 to 894 s each on 16 vCPUs (AMD EPYC, Intel Xeon).", "PBEsol points that relax a cluster (first steps chosen on PET-MAD-S v1.6.0, corrected to them), in the DFT code, 2 runs (101 atoms): 154 to 180 s each on 16 vCPUs (AMD EPYC, Intel Xeon).", "PBEsol points that relax a cluster, in the DFT code, 3 runs (101 atoms): 272 to 519 s each on 16 vCPUs (Intel Xeon).", "PBEsol points that relax a cluster, with the search for lower states (first steps chosen on PET-OMat-S v1.0.0, corrected to them), in the DFT code (101 atoms): 644 s on 32 vCPUs (Intel Xeon).", "PBEsol points that relax a cluster, with the search for lower states (first steps chosen on PET-MAD-S v1.6.0, corrected to them), in the DFT code, 2 runs (101 atoms): 379 to 559 s each on 32 vCPUs (AMD EPYC).", "PBEsol points that relax a cluster, with the search for lower states, in the DFT code, 2 runs (101 atoms): 1,059 to 2,038 s each on 32 vCPUs (AMD EPYC).", "r²SCAN+rVV10 points that relax a cluster, with the search for lower states (first steps chosen on PET-OMat-S v1.0.0, corrected to them), in the DFT code (101 atoms): 2,131 s on 32 vCPUs (Intel Xeon).", "RPBE points that relax a cluster, with the search for lower states (first steps chosen on PET-OMat-S v1.0.0, corrected to them), in the DFT code (101 atoms): 1,366 s on 32 vCPUs (AMD EPYC).", "PBEsol single points of a cluster lifted off its slab, with the search for lower states, in the DFT code, 2 runs (5 atoms): 33 to 43 s each on 8 vCPUs (AMD EPYC 9755).", "r²SCAN+rVV10 points that relax a cluster, with the search for lower states (first steps chosen on PET-MAD-S v1.6.0, corrected to them), in the DFT code (101 atoms): 1,295 s on 32 vCPUs (AMD EPYC).", "RPBE points that relax a cluster, with the search for lower states (first steps chosen on PET-MAD-S v1.6.0, corrected to them), in the DFT code (101 atoms): 571 s on 32 vCPUs (Intel Xeon)."]}